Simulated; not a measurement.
{"formula": "ScMo6S8", "space_group": "P1", "property": "plasma frequency and Fermi velocity", "method": {"name": "r²SCAN", "program": "The DFT code and BoltzTraP2 26.3.1", "known_error": "In our tests on 28 metals, its plasma frequencies missed the measured ones by 13% in the median and were mostly too high, most of all in the magnets Fe and FeSn, at 1.7 and 2.6 times the measured."}, "notes": ["BoltzTraP2 interpolated the bands from 393 irreducible k-points. The sums over the Fermi surface are at 300 K, without spin–orbit coupling. The plasma frequency is Drude's, unscreened. All electrons are taken to have one mean free path λ, which isn't calculated. Correlations that make electrons heavier are left out."], "caution": "The crystal's structure or ground state is in some doubt; see the notes after the results.", "values": {"plasma_frequency_eV": 1.25, "rms_fermi_velocity_1e5_m_per_s": 1.46, "resistivity_times_mean_free_path_1e-16_ohm_m2": 48.6, "lowest_plasma_frequency_eV": 1.13, "highest_plasma_frequency_eV": 1.35, "resistivity_times_mean_free_path_along_best_axis_1e-16_ohm_m2": 43.6, "resistivity_times_mean_free_path_along_worst_axis_1e-16_ohm_m2": 54.6}, "structure": {"cell": {"a": 6.52, "b": 6.529, "c": 6.601, "alpha": 90.72, "beta": 96.55, "gamma": 95.71}, "sites": [["Sc", "1a", 0, 0, 0], ["Mo", "1a", 0.3768, 0.5394, 0.3105], ["Mo", "1a", 0.5535, 0.2193, 0.4597], ["Mo", "1a", 0.6063, 0.5797, 0.6779], ["Mo", "1a", 0.6907, 0.4073, 0.1355], ["Mo", "1a", 0.7394, 0.7634, 0.3541], ["Mo", "1a", 0.9227, 0.4473, 0.5042], ["S", "1a", 0.0153, 0.63, 0.1763], ["S", "1a", 0.2847, 0.3625, 0.6252], ["S", "1a", 0.3479, 0.2053, 0.1214], ["S", "1a", 0.4328, 0.8517, 0.5176], ["S", "1a", 0.5279, 0.7176, 0.0229], ["S", "1a", 0.7789, 0.2582, 0.7881], ["S", "1a", 0.8701, 0.1319, 0.3066], ["S", "1a", 0.9526, 0.7774, 0.6832]], "relaxed_in": "r²SCAN", "starting_structure": "a guess, made by putting other elements into another crystal's structure, and relaxing or resizing it with learned potentials"}, "ground_state": {"method": "r²SCAN", "program": "dft", "energy_above_hull_meV_per_atom": 0, "magnetic_order": "none"}, "notes_on_the_results": {"notes": ["The plasma frequency is 1.35 eV at 7° from [101], 1.26 at 7° from b and 1.13 at 13° from [10−1], with a root mean square of 1.25. On their own k-mesh, these sums have 0.52 states per eV and atom at the Fermi level.", "The resistivity times λ is 43.6 × 10⁻¹⁶ Ω m² at 22° from [111], 48.8 at 16° from b and 54.6 at 16° from [10−1], with a harmonic mean of 48.6.", "The remaining notes are on the crystal's structure and ground state.", "Learned potentials relaxed some other structures of this formula and put them higher, and DFT didn't calculate them, so one may still be lower.", "The ground state's Fermi level lies about 0.2 eV below a gap of about 0.9 eV, with 1 hole between them for every 15 atoms."]}, "run_times": {"this_property": ["r²SCAN single point with band energies, 3 runs (15 atoms, 168 k-points): from 32 s (bands at 393 k-points) to 47 s (bands at 320 k-points) on 16 vCPUs (AMD EPYC), summing to 1.9 min.", "BoltzTraP2, band interpolation and Boltzmann transport, 2 runs (15 atoms, 4 bands): 3 s (141 irreducible k-points) and 3 s (393 irreducible k-points) on 4 vCPUs (AMD EPYC).", "Together these used 31 vCPU-minutes."]}}